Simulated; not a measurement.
{"property": "segregation of a dopant, solute or vacancy to a planar fault", "host": "Ru", "host_structure": "hcp", "fault": "coherent twin boundary on (1 0 -1 1)", "guest": "P on a site of Ru", "series": ["Guests on sites of Ru at the coherent twin boundary on (1 0 -1 1) in hcp Ru"], "definition": "A segregation energy is that of the cell with the guest at a site, less that with it at the reference, 8.4 Å from the fault's middle. A negative one means that the fault binds the guest. The crystal is mirrored across the boundary.", "method": "r²SCAN, with plane waves and PAW, in a fixed periodic cell of 252 sites, in which the faults lie 19 Å apart and the guest 9.7 Å from its images. The learned potential PET-MAD, which knows no charge, relaxed 15 starts, with the guest or its neighbours pushed off each site. r²SCAN relaxed every atom, from each ideal site, keeping each start's symmetry. The plane waves faded out smoothly about a cutoff of 450 eV, with Gaussian smearing of 0.2 eV, and energies are taken to zero width. It was relaxed on 4×3×1 k-points, and its energy is on 7×6×1 (generalised). The DFT code's search for lower electronic states ran on each final structure, on the coarser mesh, and included magnetic ones. PBEsol and RPBE repeated the main sites as single points on r²SCAN's structures, at 360 and 360 eV. The structures were scaled by 0.996 for PBEsol and 1.011 for RPBE, which brings the pure host to that functional's own volume. There is no spin–orbit coupling, and no vibration or temperature. Neighbours are listed out to 3.22 Å, or to 1.22 times the nearest one's distance if that is more.", "known_errors": "These segregation energies haven't been checked against measurements. Wider or longer cells, or denser k-meshes, moved the energies of ten substitutional solutes in nonmagnetic elemental metals by 0.005 eV (5%) on average, and at most by 0.02. Larger cells weren't tried in compounds. A search with three times the starts and no symmetry changed one of 13 cases drawn at random, none of them an interstitial, by over 0.01 eV. That was Ni in TiN, by 0.06, which can leave its site in several directions. A metal's expansion is an estimate, corrected by the finer mesh's stress and a guessed stiffness, and can differ by 0.05 Å from its relaxed structure's.", "segregation_energy_on_the_tighter_site_in_the_fault's_middle_plane_eV": {"r2SCAN": -1.114, "PBEsol": -1.119, "RPBE": -1.047}, "agreement": "The methods agree on the sign. They span 0.072, or 7% of their mean size.", "sites": [{"height_ang": 0.0, "segregation_energy_eV": {"r2SCAN": -1.114, "PBEsol": -1.119, "RPBE": -1.047}, "r2SCAN": {"without_the_guest": {"neighbours_ang": "2 Ru at 2.526, 4 Ru at 2.610, 2 Ru at 2.617, 1 Ru at 2.623, 2 Ru at 2.704", "bader_charge_e": 0.0}, "neighbours_ang": "2 Ru at 2.450, 1 Ru at 2.557, 4 Ru at 2.603, 2 Ru at 2.672, 2 Ru at 2.696", "move_off_the_site_ang": 0.06, "bader_charge_e": -0.37, "segregation_on_the_coarser_mesh_eV": -1.156}}, {"height_ang": 0.0, "segregation_energy_eV": {"r2SCAN": 0.269, "PBEsol": 0.275, "RPBE": 0.243}, "r2SCAN": {"without_the_guest": {"neighbours_ang": "2 Ru at 2.617, 1 Ru at 2.623, 2 Ru at 2.704, 4 Ru at 2.726, 4 Ru at 2.886", "bader_charge_e": 0.0}, "neighbours_ang": "1 Ru at 2.556, 2 Ru at 2.591, 4 Ru at 2.703, 2 Ru at 2.719, 4 Ru at 2.964", "move_off_the_site_ang": 0.06, "bader_charge_e": -0.35, "segregation_on_the_coarser_mesh_eV": 0.225}}, {"height_ang": -1.89, "segregation_energy_eV": {"r2SCAN": -0.153}, "r2SCAN": {"without_the_guest": {"neighbours_ang": "3 Ru at 2.609, 1 Ru at 2.675, 2 Ru at 2.685, 2 Ru at 2.704, 2 Ru at 2.716, 2 Ru at 2.726", "bader_charge_e": -0.01}, "neighbours_ang": "1 Ru at 2.458, 1 Ru at 2.561, 2 Ru at 2.606, 2 Ru at 2.652, 2 Ru at 2.713, 2 Ru at 2.741, 2 Ru at 2.854", "move_off_the_site_ang": 0.09, "bader_charge_e": -0.36, "segregation_on_the_coarser_mesh_eV": -0.188}}, {"height_ang": -8.07, "segregation_energy_eV": {"r2SCAN": 0.016}, "r2SCAN": {"without_the_guest": {"neighbours_ang": "6 Ru at 2.642, 6 Ru at 2.705", "bader_charge_e": 0.0}, "neighbours_ang": "3 Ru at 2.628, 3 Ru at 2.637, 2 Ru at 2.703, 2 Ru at 2.714, 2 Ru at 2.732", "move_off_the_site_ang": 0.01, "bader_charge_e": -0.38, "segregation_on_the_coarser_mesh_eV": 0.011}}, {"height_ang": -8.41, "role": "the reference", "stands_at_eV": 0.0, "r2SCAN": {"without_the_guest": {"neighbours_ang": "6 Ru at 2.643, 4 Ru at 2.702, 2 Ru at 2.705", "bader_charge_e": 0.0}, "neighbours_ang": "1 Ru at 2.613, 1 Ru at 2.620, 4 Ru at 2.643, 2 Ru at 2.670, 2 Ru at 2.712, 2 Ru at 2.762", "move_off_the_site_ang": 0.05, "bader_charge_e": -0.38}}], "relaxation_volume_at_the_reference_from_the_cell's_pressure_r2SCAN_ang3": -1.3, "clean_fault_r2SCAN": {"energy_mJ_per_m2": 589, "expansion_along_the_normal_ang": 0.06, "volume_for_each_site_ang3": 13.55}, "perfect_crystal_r2SCAN": {"space_group": "P6_3/mmc (194)", "unstrained_cell_to_which_the_indices_refer": {"a_ang": 2.704, "b_ang": 2.704, "c_ang": 4.263, "alpha": 90.0, "beta": 90.0, "gamma": 120.0}, "bulk_modulus_at_fixed_shape_and_sites_GPa": 338}, "structures_r2SCAN": {"about": "The atoms are those nearest the guest, in Å from it, with z along the fault's normal.", "cell_ang": [[0.0, -9.727, 0.0], [9.465, 4.864, 0.0], [0.0, 0.0, 37.078]], "at_a_height_of_0.0_ang": ["P 0.000 0.000 0.000", "Ru 0.000 -1.141 -2.168", "Ru 0.000 -1.141 2.168", "Ru 0.000 2.557 0.000", "Ru 1.383 1.132 -1.893", "Ru 1.383 1.132 1.893", "Ru -1.383 1.132 -1.893", "Ru -1.383 1.132 1.893", "Ru 1.322 -2.322 0.000", "Ru -1.322 -2.322 0.000", "Ru 2.695 -0.072 0.000", "Ru -2.695 -0.072 0.000", "Ru 2.710 -1.162 -2.281", "Ru 2.710 -1.162 2.281", "Ru -2.710 -1.162 -2.281", "Ru -2.710 -1.162 2.281", "Ru -2.716 2.555 0.000", "Ru 2.716 2.555 0.000", "Ru 0.000 -3.726 -1.867", "Ru 0.000 -3.726 1.867", "Ru 1.347 -0.036 -4.282", "Ru 1.347 -0.036 4.282", "Ru -1.347 -0.036 -4.282", "Ru -1.347 -0.036 4.282", "Ru 0.000 2.218 -3.964", "Ru 0.000 2.218 3.964", "Ru -1.349 3.703 -2.268", "Ru -1.349 3.703 2.268", "Ru 1.349 3.703 -2.268", "Ru 1.349 3.703 2.268"], "at_the_reference": ["P 0.000 0.000 0.000", "Ru 0.000 1.148 2.347", "Ru 0.000 -2.603 0.290", "Ru -1.338 -1.465 -1.743", "Ru 1.338 -1.465 -1.743", "Ru 1.339 2.260 0.305", "Ru -1.339 2.260 0.305", "Ru -1.369 -1.100 2.011", "Ru 1.369 -1.100 2.011", "Ru 2.712 0.018 -0.027", "Ru -2.712 0.018 -0.027", "Ru 1.349 1.162 -2.111", "Ru -1.349 1.162 -2.111", "Ru -2.711 -2.600 0.303", "Ru 2.711 -2.600 0.303", "Ru 2.708 1.144 2.359", "Ru -2.708 1.144 2.359", "Ru 0.000 -0.343 -3.806", "Ru 0.000 3.404 -1.755", "Ru 0.000 -3.697 -2.083", "Ru 0.000 3.749 1.999", "Ru 1.352 0.014 4.399", "Ru -1.352 0.014 4.399", "Ru -1.351 -3.724 2.354", "Ru 1.351 -3.724 2.354", "Ru 0.000 -2.245 4.069", "Ru -4.058 -1.467 -1.752", "Ru 4.058 -1.467 -1.752", "Ru 4.057 2.269 0.302", "Ru -4.057 2.269 0.302"]}, "run_times": ["r²SCAN relaxation of the perfect crystal, in the DFT code (2 atoms): 19 s on 8 vCPUs (AMD EPYC).", "a search of a boundary's structures on the learned potential PET-MAD (36 atoms): 39 s on 16 vCPUs (Intel Xeon).", "r²SCAN relaxation of a fault, with single points of it and of the perfect crystal, in the DFT code (36 atoms): 875 s on 16 vCPUs (AMD EPYC).", "a search of a guest's sites and forms on the learned potential PET-MAD (252 atoms): 112 s on 16 vCPUs (AMD EPYC).", "r²SCAN runs of the wide cell without a guest, in the DFT code, 2 runs (252 atoms): 1,032 to 3,319 s each on 16 vCPUs (AMD EPYC 9755, Intel Xeon).", "r²SCAN relaxation and single point of a guest at one site, in the DFT code, 5 runs (252 atoms): 2,590 to 9,468 s each on 32 vCPUs (AMD EPYC, AMD EPYC 9755, Intel Xeon).", "PBEsol search for the perfect crystal's volume, in the DFT code (2 atoms): 7 s on 8 vCPUs (AMD EPYC).", "PBEsol single points on r²SCAN's structures, in the DFT code, 3 runs (252 atoms): 45 to 69 s each on one H100.", "RPBE search for the perfect crystal's volume, in the DFT code (2 atoms): 9 s on 8 vCPUs (AMD EPYC).", "RPBE single points on r²SCAN's structures, in the DFT code, 3 runs (252 atoms): 46 to 50 s each on one H100."]}